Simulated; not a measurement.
{"title": "Ordered monolayers of R–COOH (R = phenyl) on bare monoclinic HfO₂(-111)", "method": "Plane-wave PAW DFT in VASP 6.6.1, at 0 K with no vibrations. rev-vdW-DF2 relaxed the structures, and r²SCAN+rVV10, optB88-vdW and BEEF-vdW are single points on those. The three vdW-DFs use VASP's recommended PAW datasets at 500 eV, and r²SCAN+rVV10 harder ones at 600 eV. The single points have real-space projectors, a dipole correction and on a metal a finer mesh of k-points than the relaxations. Smearing is Gaussian, of 0.15 eV on a metal and otherwise 0.03, and energies are extrapolated to none. At each density, rigid molecules with extended chains were packed from random starts, the learned potential PET-MAD-S with D3 relaxed and varied the best of those, and DFT relaxed the lowest few. The free molecule is the lowest of up to four conformers, with its chain extended. A second search on the potential began from the lowest arrangements of the heads and their protons that it had found with ethyl tails.", "known_errors": "This kind of calculation missed our marks against measured monolayers, each of which was compared at its measured density, or else at the one with the lowest energy per molecule. For 33 layers the change of work function was off by 0.5 to 0.6 eV (69 to 87%, by the functional), mostly too negative, which is about as poor as guessing one value. Only 8 of those were measured from a clean face, and there rev-vdW-DF2 was off by 0.4 eV (56%). The tilts of 22 were off by 23° (109%), mostly too large. The thicknesses of 13 were off by 18%, and the densities of 18 by 19%, both mostly too small. The energies are unchecked. A second, harder search of 55 random layers found a packing over 0.1 eV lower for 3 of them, by up to 0.3 eV (16%). It moved their changes of work function, which depend strongly on the packing, by about 0.14 eV (12%) on average, and by up to 1.6 eV. Finer k-points moved 16 layers' energies by at most 0.02 eV (0.3% on average). The layer is a perfect crystal with at most three molecules in its cell, on a flat face. So small a cell can space the heads unevenly, which overstates a layer's crowding. A real layer has disordered chains, domains and pinholes, and may rebuild the face, as thiolates do on Cu, Ag and Au by binding adatoms. The search started from the stated form of the head, with acidic protons free to move, so another form may be lower. No barrier to forming the layer, or to its falling apart, was calculated. The energies leave out the entropy that a gas loses on binding, and any solvent, so they don't by themselves say which density forms. ", "face": {"name": "bare monoclinic HfO₂(-111)", "made": "The slab was cut from the bulk crystal, with 3 trilayers, of which the lowest is held. Its back is bare and relaxed. It keeps the lattice constants of r²SCAN+rVV10, and was relaxed again in each layer's own cell."}, "molecule": {"formula": "C₇H₆O₂", "smiles": "OC(=O)c1ccccc1", "R": "phenyl"}, "equation": "R–COOH → RCOO* + H*", "notation": "* marks what is on the face, and a negative energy is downhill from the clean face and the gas. The H* is on one of the face's anions. A tilt is from the face's normal, and the thickness runs from the clean face's highest atom to each molecule's highest, both other than H, and is averaged over the cell's molecules. The change of work function is that of the vacuum level over the face, against that under the slab. It leaves out band bending.", "layers": [{"molecules_per_nm²": 4.58, "area_per_molecule_Å²": 21.8, "molecules_in_the_cell": 2, "k_points": "3×3", "energy_of_the_equation_per_molecule_eV": {"rev-vdW-DF2": -2.37, "r²SCAN+rVV10": -2.62, "optB88-vdW": -2.61, "BEEF-vdW": -1.91}, "energy_per_area_in_rev-vdW-DF2_eV_per_nm²": -10.9, "change_of_work_function_eV": {"rev-vdW-DF2": -2.05, "r²SCAN+rVV10": -2.05, "optB88-vdW": -2.06, "BEEF-vdW": -1.94}, "tilt_of_each_tail_degrees": [18, 18], "thickness_Å": 5.9, "each_molecule's_bonds_to_the_face_Å": ["O–Hf 2.20", "O–Hf 2.14, O–Hf 2.22"], "packings_relaxed_with_the_potential": 409, "DFT's_other_packings_above_it_eV_per_molecule": [0.03, 0.21]}, {"molecules_per_nm²": 2.29, "area_per_molecule_Å²": 43.7, "molecules_in_the_cell": 1, "k_points": "3×3", "energy_of_the_equation_per_molecule_eV": {"rev-vdW-DF2": -2.73, "r²SCAN+rVV10": -3.06, "optB88-vdW": -2.89, "BEEF-vdW": -2.33}, "energy_per_area_in_rev-vdW-DF2_eV_per_nm²": -6.3, "change_of_work_function_eV": {"rev-vdW-DF2": -1.87, "r²SCAN+rVV10": -1.89, "optB88-vdW": -1.88, "BEEF-vdW": -1.79}, "tilt_of_each_tail_degrees": [14], "thickness_Å": 5.7, "each_molecule's_bonds_to_the_face_Å": ["O–Hf 2.18, O–Hf 2.21"], "packings_relaxed_with_the_potential": 179}], "between_the_densities": {"molecules_per_nm²_with_the_lowest_energy_per_molecule": {"rev-vdW-DF2": 2.29, "r²SCAN+rVV10": 2.29, "optB88-vdW": 2.29, "BEEF-vdW": 2.29}, "one_density_is_within_0.05_eV_of_the_lowest_in_every_method": true, "energy_of_each_added_molecule_eV": {"from 2.29 to 4.58 per nm²": {"rev-vdW-DF2": -2.0, "r²SCAN+rVV10": -2.2, "optB88-vdW": -2.3, "BEEF-vdW": -1.5}}, "note": "An added molecule's energy is a small difference between two layers, which magnifies their errors several times."}, "structure_of_one_layer": {"molecules_per_nm²": 4.58, "cell_Å": [[6.265, 3.678, 0.0], [-5.605, 3.678, 0.0], [0.0, 0.0, 36.0]], "atoms_Å": ["O -3.95 3.17 1.00 held", "O 4.99 4.09 1.45 held", "O -1.22 4.18 1.55 held", "Hf -2.43 2.31 1.90 held", "O 2.56 4.31 1.95 held", "Hf 3.79 2.56 2.16 held", "Hf 0.65 3.77 2.45 held", "O 1.77 1.99 2.14 held", "Hf -5.03 3.99 2.42 held", "O 0.22 5.78 2.94 held", "O -0.57 2.21 3.15 held", "O -3.36 3.06 3.49 held", "O 3.73 2.90 4.13", "O 1.03 3.85 4.50", "O 0.23 0.27 4.74", "Hf -0.12 5.71 5.06", "O -1.39 4.10 5.22", "Hf -0.28 2.26 5.29", "Hf -3.33 3.49 5.48", "O -2.22 1.68 5.55", "Hf 2.79 3.78 5.75", "O 1.78 1.82 6.01", "O 1.64 5.60 6.28", "O 4.48 2.88 6.63", "O -0.25 2.65 7.33", "O -2.99 3.60 7.66", "O 2.41 3.66 7.85", "Hf 1.44 1.71 8.12", "O -5.40 3.79 8.35", "Hf 1.97 5.65 8.43", "Hf 4.51 3.28 8.66", "O -0.00 5.06 8.64", "Hf -1.27 3.46 8.95", "O -2.29 1.57 9.08", "O -2.44 5.37 9.41", "O 0.48 2.54 9.79", "O 4.05 -0.23 11.14", "C 3.31 0.36 12.01", "O 2.56 1.36 11.76", "C 3.35 -0.14 13.42", "C 4.26 -1.14 13.79", "C 4.33 -1.56 15.12", "C 3.48 -1.00 16.08", "C 2.56 -0.01 15.70", "C 2.50 0.42 14.38", "H 4.92 -1.57 13.03", "H 5.05 -2.33 15.41", "H 3.54 -1.33 17.12", "H 1.89 0.42 16.45", "H 1.79 1.19 14.07", "O 1.04 -1.42 10.53", "C -0.01 -1.15 11.22", "O -1.05 -0.57 10.76", "C 0.01 -1.57 12.65", "C 0.97 -2.51 13.07", "C 0.98 -2.94 14.39", "C 0.05 -2.42 15.30", "C -0.89 -1.48 14.89", "C -0.93 -1.06 13.55", "H 1.69 -2.90 12.35", "H 1.71 -3.68 14.72", "H 0.06 -2.75 16.34", "H -1.62 -1.08 15.60", "H -1.68 -0.35 13.20", "H -2.72 5.34 10.46", "H 0.52 2.27 10.72"]}, "run_times": ["rev-vdW-DF2 relaxation of a molecule in VASP, with the learned potential PET-MAD-S choosing the steps (15 atoms): 346 s on 32 vCPUs (AMD EPYC).", "single points of a molecule in VASP, in rev-vdW-DF2, optB88-vdW, BEEF-vdW (15 atoms): 244 s on 32 vCPUs (AMD EPYC).", "single points of a molecule in VASP, in r²SCAN+rVV10 (15 atoms): 182 s on 32 vCPUs (AMD EPYC).", "search over packings with the learned potential PET-MAD-S and D3, 6 runs (58 to 66 atoms): 356 to 832 s each on 32 vCPUs (AMD EPYC).", "rev-vdW-DF2 relaxation in VASP, with the learned potential PET-MAD-S choosing the steps, 4 runs (51 to 66 atoms): 588 to 1,217 s each on 32 vCPUs (AMD EPYC, Intel Xeon).", "rev-vdW-DF2 relaxation in VASP, with the learned potential PET-MAD-S choosing the steps, 3 runs (36 atoms): 818 to 1,506 s each on 16 vCPUs (AMD EPYC, Intel Xeon).", "single points in VASP, in rev-vdW-DF2, optB88-vdW, BEEF-vdW, 2 runs (51 to 66 atoms): 363 to 891 s each on 32 vCPUs (AMD EPYC, Intel Xeon).", "single points in VASP, in r²SCAN+rVV10, 3 runs (36 to 66 atoms): 564 to 1,269 s each on 32 vCPUs (AMD EPYC, Intel Xeon).", "single points in VASP, in rev-vdW-DF2, with spin, 2 runs (51 to 66 atoms): 327 to 544 s each on 32 vCPUs (AMD EPYC).", "single points in VASP, in rev-vdW-DF2, optB88-vdW, BEEF-vdW (36 atoms): 701 s on 16 vCPUs (AMD EPYC).", "search over packings with the learned potential PET-MAD-S and D3, 6 runs (47 to 51 atoms): 266 to 472 s each on 16 vCPUs (AMD EPYC)."]}